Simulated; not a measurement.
{"series": "Wet etching by NH₂O⁻, with 3 further water molecules: SiF₃ bound to SiH₃ through a bridge", "what_changes": "the bridge", "about": "These values are gathered from the members' own records, and the series may have further members that aren't given here. A pair of members is compared in the methods that have both. The methods disagree on it if two put it in opposite orders, each by more than any stated margin, and it's otherwise too close to tell if one is within that margin. Signs are counted likewise. A percentage is null where the mean size is within the margin. Agreement between methods doesn't show that they're right.", "quantities": [{"quantity": "the free-energy barrier at 25 °C, in kJ/mol, as the largest rise from the separate reactants, their complex or an intermediate", "methods_and_checks": ["Each cluster is a free molecule, whose name gives the bond that breaks after a dash, or as atoms 1 and 2 of its SMILES, and one step's rate isn't a film's etch rate. The functionals' values are def2-TZVPD single points by PySCF 2.15.1, in SMD water unless another continuum is named, on B3LYP-D4's structures, which a learned potential proposed, and with B3LYP-D4's vibrations. Any CCSD(T) is Psi4 1.11's DLPNO, with MP2's correction to the basis limit and ωB97M-V's solvation. The separate reactants are the cluster alone, and the etchant with its waters, each at 1 mol/L but for water, which is pure. Every method's barrier is along the path whose top is the lowest found by ωB97M-V, though it may start from a minimum beside that path, and every method's highest free energy is on that same path, which needn't be the lowest by the other methods. These calculations missed their check against measurements. ωB97M-V's barriers are 13 kJ/mol (17%) off on average for molecules in water, and order 49 of 53 clearly different pairs rightly, but its differences are about as far off as the measured ones are large. Against films' etch rates it's 27 kJ/mol (30%) off for Si, Ge and their compounds, and 44 (54%) too low for metals' oxides. It orders only 24 of 35 clear pairs of films rightly, and wrongly makes nitride faster than silica in dilute HF, and Ge slower than Si in H₂O₂."], "members": [{"member": "SiF₃–OSiH₃", "note": "Associative.", "ωB97M-V": 58.3, "PBE0-D3(BJ)": 55.3, "r²SCAN-D4": 52.9, "LC-ωPBE-D3(BJ)": 59.2, "CCSD(T)": 63.1, "ωB97M-V in C-PCM": 61.1}, {"member": "SiF₃–NHSiH₃", "note": "Associative.", "ωB97M-V": 37.6, "PBE0-D3(BJ)": 43.5, "r²SCAN-D4": 41.4, "LC-ωPBE-D3(BJ)": 40.5, "CCSD(T)": 44.3, "ωB97M-V in C-PCM": 34.9}, {"member": "SiF₃–N(SiH₃)₂", "note": "Associative.", "ωB97M-V": 42.8, "PBE0-D3(BJ)": 50.4, "r²SCAN-D4": 41.4, "LC-ωPBE-D3(BJ)": 46.3, "ωB97M-V in C-PCM": 54.7}, {"member": "SiF₃–CH₂SiH₃", "note": "Associative.", "ωB97M-V": 127.6, "PBE0-D3(BJ)": 136.1, "r²SCAN-D4": 123.1, "LC-ωPBE-D3(BJ)": 133.3, "CCSD(T)": 139.2, "ωB97M-V in C-PCM": 140.4}], "agreement": {"margin": 4.0, "all methods": {"on_each_member's_sign": {"agree": 4, "disagree": 0}, "on_each_pair's_order": {"agree": 5, "disagree": 0, "too_close_to_tell": 1}}, "PBE0-D3(BJ) against ωB97M-V": {"on_each_member's_sign": {"agree": 4, "disagree": 0}, "on_each_pair's_order": {"agree": 6, "disagree": 0}, "mean_difference": 4.75, "mean_absolute_difference_as_percent_of_the_mean_size": 9.4, "mean_absolute_difference_in_changes_between_members_as_percent_of_their_mean_size": 12.7}, "r²SCAN-D4 against ωB97M-V": {"on_each_member's_sign": {"agree": 4, "disagree": 0}, "on_each_pair's_order": {"agree": 5, "disagree": 0, "too_close_to_tell": 1}, "mean_difference": -1.88, "mean_absolute_difference_as_percent_of_the_mean_size": 5.7, "mean_absolute_difference_in_changes_between_members_as_percent_of_their_mean_size": 10.8}, "LC-ωPBE-D3(BJ) against ωB97M-V": {"on_each_member's_sign": {"agree": 4, "disagree": 0}, "on_each_pair's_order": {"agree": 6, "disagree": 0}, "mean_difference": 3.25, "mean_absolute_difference_as_percent_of_the_mean_size": 4.9, "mean_absolute_difference_in_changes_between_members_as_percent_of_their_mean_size": 5.3}, "ωB97M-V in C-PCM against ωB97M-V": {"on_each_member's_sign": {"agree": 4, "disagree": 0}, "on_each_pair's_order": {"agree": 6, "disagree": 0}, "mean_difference": 6.2, "mean_absolute_difference_as_percent_of_the_mean_size": 11.3, "mean_absolute_difference_in_changes_between_members_as_percent_of_their_mean_size": 19.5}, "CCSD(T) against ωB97M-V": {"on_each_member's_sign": {"agree": 3, "disagree": 0}, "on_each_pair's_order": {"agree": 3, "disagree": 0}, "mean_difference": 7.7, "mean_absolute_difference_as_percent_of_the_mean_size": 10.3, "mean_absolute_difference_in_changes_between_members_as_percent_of_their_mean_size": 7.6}}}, {"quantity": "the path's highest free energy above the separate reactants at 25 °C, in kJ/mol", "methods_and_checks": ["Each cluster is a free molecule, whose name gives the bond that breaks after a dash, or as atoms 1 and 2 of its SMILES, and one step's rate isn't a film's etch rate. The functionals' values are def2-TZVPD single points by PySCF 2.15.1, in SMD water unless another continuum is named, on B3LYP-D4's structures, which a learned potential proposed, and with B3LYP-D4's vibrations. Any CCSD(T) is Psi4 1.11's DLPNO, with MP2's correction to the basis limit and ωB97M-V's solvation. The separate reactants are the cluster alone, and the etchant with its waters, each at 1 mol/L but for water, which is pure. Every method's barrier is along the path whose top is the lowest found by ωB97M-V, though it may start from a minimum beside that path, and every method's highest free energy is on that same path, which needn't be the lowest by the other methods. These calculations missed their check against measurements. ωB97M-V's barriers are 13 kJ/mol (17%) off on average for molecules in water, and order 49 of 53 clearly different pairs rightly, but its differences are about as far off as the measured ones are large. Against films' etch rates it's 27 kJ/mol (30%) off for Si, Ge and their compounds, and 44 (54%) too low for metals' oxides. It orders only 24 of 35 clear pairs of films rightly, and wrongly makes nitride faster than silica in dilute HF, and Ge slower than Si in H₂O₂."], "members": [{"member": "SiF₃–OSiH₃", "ωB97M-V": 40.0, "PBE0-D3(BJ)": 42.0, "r²SCAN-D4": 37.7, "LC-ωPBE-D3(BJ)": 45.1, "CCSD(T)": 45.3, "ωB97M-V in C-PCM": 42.6}, {"member": "SiF₃–NHSiH₃", "ωB97M-V": 22.2, "PBE0-D3(BJ)": 21.5, "r²SCAN-D4": 21.2, "LC-ωPBE-D3(BJ)": 27.2, "CCSD(T)": 27.8, "ωB97M-V in C-PCM": 16.1}, {"member": "SiF₃–N(SiH₃)₂", "ωB97M-V": 39.1, "PBE0-D3(BJ)": 39.3, "r²SCAN-D4": 37.8, "LC-ωPBE-D3(BJ)": 41.9, "ωB97M-V in C-PCM": 44.4}, {"member": "SiF₃–CH₂SiH₃", "ωB97M-V": 66.4, "PBE0-D3(BJ)": 82.1, "r²SCAN-D4": 67.8, "LC-ωPBE-D3(BJ)": 74.8, "CCSD(T)": 85.1, "ωB97M-V in C-PCM": 73.3}], "agreement": {"margin": 4.0, "all methods": {"on_each_member's_sign": {"agree": 4, "disagree": 0}, "on_each_pair's_order": {"agree": 5, "disagree": 0, "too_close_to_tell": 1}}, "PBE0-D3(BJ) against ωB97M-V": {"on_each_member's_sign": {"agree": 4, "disagree": 0}, "on_each_pair's_order": {"agree": 5, "disagree": 0, "too_close_to_tell": 1}, "mean_difference": 4.3, "mean_absolute_difference_as_percent_of_the_mean_size": 11.1, "mean_absolute_difference_in_changes_between_members_as_percent_of_their_mean_size": 38.2}, "r²SCAN-D4 against ωB97M-V": {"on_each_member's_sign": {"agree": 4, "disagree": 0}, "on_each_pair's_order": {"agree": 5, "disagree": 0, "too_close_to_tell": 1}, "mean_difference": -0.8, "mean_absolute_difference_as_percent_of_the_mean_size": 3.6, "mean_absolute_difference_in_changes_between_members_as_percent_of_their_mean_size": 8.5}, "LC-ωPBE-D3(BJ) against ωB97M-V": {"on_each_member's_sign": {"agree": 4, "disagree": 0}, "on_each_pair's_order": {"agree": 5, "disagree": 0, "too_close_to_tell": 1}, "mean_difference": 5.32, "mean_absolute_difference_as_percent_of_the_mean_size": 12.7, "mean_absolute_difference_in_changes_between_members_as_percent_of_their_mean_size": 12.7}, "ωB97M-V in C-PCM against ωB97M-V": {"on_each_member's_sign": {"agree": 4, "disagree": 0}, "on_each_pair's_order": {"agree": 5, "disagree": 0, "too_close_to_tell": 1}, "mean_difference": 2.17, "mean_absolute_difference_as_percent_of_the_mean_size": 12.5, "mean_absolute_difference_in_changes_between_members_as_percent_of_their_mean_size": 31.2}, "CCSD(T) against ωB97M-V": {"on_each_member's_sign": {"agree": 3, "disagree": 0}, "on_each_pair's_order": {"agree": 3, "disagree": 0}, "mean_difference": 9.87, "mean_absolute_difference_as_percent_of_the_mean_size": 23.0, "mean_absolute_difference_in_changes_between_members_as_percent_of_their_mean_size": 30.3}}}]}